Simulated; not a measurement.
{"formula": "ScAlSe3", "space_group": "Pnma", "property": "orbital make-up of the electronic states", "method": {"name": "r²SCAN+rVV10, with Löwdin's projections of the states", "program": "our DFT code", "known_error": "In our tests on 61 crystals, our DFT code and VASP agreed within 0.05 eV on a centre and 1 point on a share nine times in ten, but another choice of orbitals often changes a share by 10 to 60% of itself, and typically moves a centre by 0.1 eV, or by 0.3 for an early metal's d and 0.7 for a metal's p."}, "notes": ["Our DFT code projects the states on free atoms' orbitals, made orthogonal by Löwdin's method, and our own script averages over energy, so counts and shares are approximate.", "A shell's centre is the mean energy of the middle 80% of its filled states, over all its element's atoms, and its marks are the means around their 10% and 90% points. Its count includes its share of the bonds, so a formally empty shell has one too.", "Energies are from the valence-band top, and states are counted down to −17 eV. A shell may have gaps between its marks, so its centre is a mean and needn't be a level. Weight in a distant band can pull a mark far out, and the centre too.", "The shares of the highest filled and the lowest empty state are means over any states that are degenerate with them. Those within 0.3 eV can differ, since a flatter band nearby can outweigh that state.", "The rest of the states lies in shells that aren't named, such as most elements' outer s, or in no orbital, as between the atoms. Most metals' empty p shells aren't projected on, so their neighbours' counts and shares take in part of that weight.", "The d shell of Sc is wide enough to take in part of the neighbours' states, so its weight in the filled states can be too high.", "These states are calculated without spin–orbit coupling, which would split Se 4p.", "The remaining notes are on the crystal's structure and ground state.", "The gap in r²SCAN+rVV10 is typically 20 to 30% too narrow, by our tests."], "values": {"filled_shells": {"Sc 3d": {"electrons_per_atom": 1.6, "centre_eV": null, "lower_mark_eV": null, "upper_mark_eV": -1.0}, "Al 3p": {"electrons_per_atom": 1.7, "centre_eV": null, "lower_mark_eV": null, "upper_mark_eV": -1.8}, "Se 4p": {"electrons_per_atom": 4.7, "centre_eV": -2.1, "lower_mark_eV": -4.2, "upper_mark_eV": -0.7}}, "shares_within_0.3_eV_of_the_valence_band_top_percent": {"Se 4p": 95, "Sc 3d": 3, "the rest": 2}, "shares_within_0.3_eV_of_the_conduction_band_bottom_percent": {"Sc 3d": 78, "Se 4p": 8, "Al 3p": 3, "the rest": 10}, "shares_of_the_highest_filled_state_percent": {"Se 4p": 98, "the rest": 2}, "shares_of_the_lowest_empty_state_percent": {"Sc 3d": 77, "Al 3p": 5, "Se 4p": 4, "the rest": 13}}, "structure": {"cell": {"a": 10.479, "b": 3.844, "c": 12.777}, "sites": [["Sc", "4c", 0.1006, 0.25, 0.1159], ["Al", "4c", 0.2741, 0.25, 0.7989], ["Se", "4c", 0.0847, 0.25, 0.9016], ["Se", "4c", 0.0922, 0.25, 0.3306], ["Se", "4c", 0.2252, 0.25, 0.6172]], "relaxed_in": "r²SCAN+rVV10", "starting_structure": "a guess, made by putting other elements into another crystal's structure, and relaxing or resizing it with learned potentials"}, "ground_state": {"method": "r²SCAN+rVV10", "program": "our DFT code", "energy_above_hull_meV_per_atom": 0, "magnetic_order": "none"}, "notes_on_the_results": {"notes": ["Part of Sc 3d lies far down, among the s bands, which pull its lower mark down to −8.3 eV, and can pull its centre too, which comes out at −2.26 eV, so neither is given as a value.", "Part of Al 3p lies far down, among the s bands, which pull its lower mark down to −12.5 eV, and can pull its centre too, which comes out at −5.80 eV, so neither is given as a value.", "The remaining notes are on the crystal's structure and ground state.", "An estimate puts this formula's other structure higher. It rests on a stored DFT result in our DFT code's r²SCAN, shifted by a fit to the scale of our DFT code's r²SCAN+rVV10. Only the shift depends on a structure that a learned potential relaxed."]}, "run_times": {"this_property": ["Our DFT code, r²SCAN+rVV10 single point with density of states (20 atoms, 63 k-points, 450-point k-mesh for the density of states): 60 s on 16 vCPUs (AMD EPYC)."]}}